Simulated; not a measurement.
{"material": "Pn-3m Cu₂O(111) on I4₁/amd CaCrO₄(110)", "family": "junctions of semiconductors and insulators", "design": {"substrate": "CaCrO4", "film": "Cu2O", "fit": 1}, "method": "One abrupt interface between two stoichiometric slabs in vacuum, at 0 K, with the film strained to the substrate. Indices are on the axes of each space group's standard setting. Each crystal was relaxed beforehand in r²SCAN+rVV10 in VASP. The learned potential PET-MAD ranked its faces and endings, and with D3 chose the arrangement, and but for magnetic metals and some other magnets set the film's thinning and inner displacements and each slab's far face, which DFT holds as they are. r²SCAN+rVV10 in our DFT code (PAW, 480 eV, dipole correction) relaxed up to 6 Å on each side of the interface, and the same atoms of each slab alone, for up to three pairs of endings. The values are those of the pair with the highest work of separation less the cost of its two cuts, which is the potential's less what the bare slabs gain in DFT. Band edges are those of the unstrained bulk crystals in HSE06, plus any spin–orbit shift from r²SCAN in VASP, lined up by the atoms' potentials in each slab's middle, and followed to the interface along any field there.", "check_against_measurements": {"summary": "The valence offsets were compared with published measurements on 103 pairs, whatever face was measured, and the conduction offsets on 40, many of them derived from measured gaps. They were 0.91 and 0.93 eV off (root mean square). Half of the valence offsets were within 0.38 eV, but 19 missed by over 1 eV, and the worst by 3.9 eV. Sorted afterwards, those with a face that is said to be made neutral by a partly filled plane, or with a warning of a field, did no better than predicting no change, and those with a gap of over 6 eV were about 1.2 eV off. The work and the dipole are unchecked. About a fifth of the library was added after this comparison: most of its magnets, ordered alloys and semimetals, every crystal of over 24 atoms, and those with Pr, Nd or a noble gas.", "properties": {"valence offset": {"bar": "missed, with a mean error in a change of 0.92 eV, against a bar of 0.35 and 1.76 for predicting no change", "least_change_taken_as_resolved": "0.95 eV"}, "conduction offset": {"bar": "missed, with a mean error in a change of 0.70 eV, against a bar of 0.35 and 1.42 for predicting no change", "least_change_taken_as_resolved": "0.95 eV"}}}, "known_limit": "Our DFT code often warns that a k-mesh, which is shifted off Γ, lacks the crystal's symmetry. For 107 bulk crystals with that warning, the HSE06 gaps were within 0.1 eV of VASP's. Its effect on the slabs is untested.", "warnings": ["Nothing tests how far the two crystals would react in time, or whether this interface could be grown. Other faces, endings or oxygen contents can give very different values."], "caution": "Some of these results are doubtful; see the notes after them.", "substrate": {"formula": "CaCrO4", "space_group": "I4_1/amd", "lattice_lengths_A": [7.217, 7.217, 6.256], "face": "(110)", "cells_in_the_ending": 1, "outer_planes_before_relaxing": "O₂, CaCr at 0.9 Å, O₂ at 1.9 Å, O₂ at 2.6 Å", "on_the_relaxed_bare_face": "each element's outermost atom lies at a depth of 0.0 Å for O, 0.9 Å for Cr and 1.1 Å for Ca", "hse06_gap_eV": 3.56, "r2scan_rvv10_gap_without_spin_orbit_coupling_eV": 2.47, "spin_orbit_coupling_included": false, "bare_ionisation_energy_eV": 8.57, "bare_electron_affinity_eV": 5.01}, "film": {"formula": "Cu2O", "space_group": "Pn-3m", "lattice_lengths_A": [4.24, 4.24, 4.24], "face": "(111)", "cells_in_the_ending": 1, "outer_planes_before_relaxing": "O, Cu₄ at 0.6 Å, O at 1.2 Å, O at 2.4 Å", "on_the_relaxed_bare_face": "each element's outermost atom lies at a depth of 0.0 Å for O and 0.6 Å for Cu", "note": "The lattice lengths are the unstrained crystal's, and the bare levels the strained film's.", "hse06_gap_eV": 1.95, "r2scan_rvv10_gap_without_spin_orbit_coupling_eV": 0.79, "spin_orbit_coupling_included": true, "bare_ionisation_energy_eV": 5.69, "bare_electron_affinity_eV": 3.73}, "fit": "1 cell of Cu₂O(111) on 1 of CaCrO₄(110), with [1-10] along [1-1-1], in 31.9 Å² and 102 atoms; the film is strained by +4.3% and −1.7% in the plane and −2.3% along its normal", "values": {"valence_offset_eV": 2.45, "conduction_offset_eV": 0.84, "work_of_separation_J_per_m2": 1.24, "shortest_distance_across_A": 1.82, "interface_dipole_eV": -0.44, "alignment": "staggered (type II), with the lower conduction edge in CaCrO₄ and the higher valence edge in Cu₂O"}, "standard_errors": {"valence_offset_eV": 0.2, "conduction_offset_eV": 0.2, "interface_dipole_eV": 0.2}, "definitions": {"valence_offset_eV": "The film's valence edge less the substrate's.", "conduction_offset_eV": "The film's conduction edge less the substrate's.", "work_of_separation_J_per_m2": "The energy to part the interface into two relaxed slabs, with the film still strained.", "shortest_distance_across_A": "The shortest distance between an atom of the substrate and one of the film.", "interface_dipole_eV": "How far joining raises the film's levels against the substrate's, from where a common vacuum level puts them.", "standard_errors": "Rough allowances for tied endings, a field in a slab, charge in r²SCAN's bands or a semimetal's gap on the k-mesh. They aren't statistical, and leave out the method's own error."}, "search": ["the learned potential PET-MAD, with D3's dispersion, relaxed 32 placings, and has a work of separation of 1.28 J/m² for this one", "CaCrO₄ ends, before relaxing and in one cell of its face, in O₂, CaCr at 0.9 Å, O₂ at 1.9 Å, O₂ at 2.6 Å", "Cu₂O ends, before relaxing and in one cell of its face, in O, Cu₄ at 0.6 Å, O at 1.2 Å, O at 2.4 Å"], "other_endings": [], "bonding": "shortest distance across 1.82 Å (Cu–O, the film's atom first); contacts within 1.17 times their covalent radii and 0.7 Å of both atoms' shortest: Cu–O 6.3 per nm² at 1.82–2.13 Å, O–Ca 3.1 per nm² at 2.35 Å", "structure": {"cell_A": [[5.986, 0.0, 0.0], [-2.716, 5.334, 0.0], [0.0, 0.0, 56.0]], "symbols": "O O Ca Cr O O O O Ca Cr O O O O Ca Cr O O O O Ca Cr O O O O Ca Cr O O O O Ca Cr O O O O Ca Cr O O O O Ca Cr O O O Cu Cu Cu Cu O O Cu Cu Cu Cu O O Cu Cu Cu Cu O O Cu Cu Cu Cu O O Cu Cu Cu Cu O O Cu Cu Cu Cu O O Cu Cu Cu Cu O O Cu Cu Cu Cu O O Cu Cu Cu Cu O", "substrate_atoms": 48, "positions_from_the_learned_potential_A": [[4.77, 1.31, 7.45], [-1.49, 4.01, 7.44], [0.27, 5.33, 8.52], [4.63, 2.66, 8.34], [3.27, 2.35, 9.25], [-0.01, 2.98, 9.27], [1.31, 0.36, 10.04], [1.95, 4.98, 10.05], [1.63, 2.67, 10.92], [3.27, 5.33, 10.95], [-0.25, 1.33, 11.87], [3.52, 4.0, 11.87], [0.54, 4.01, 12.56], [2.73, 1.33, 12.56], [-1.36, 2.67, 13.48], [2.99, -0.0, 13.48], [-1.04, 4.96, 14.41], [4.31, 0.38, 14.41], [2.95, 3.04, 15.11], [0.32, 2.29, 15.11], [0.0, 0.0, 16.03], [1.63, 2.67, 16.03], [1.37, 4.01, 16.96], [1.9, 1.32, 16.96], [4.89, 1.32, 17.66], [-1.62, 4.01, 17.66], [0.28, 5.33, 18.58], [-1.36, 2.67, 18.58], [3.31, 2.29, 19.51], [-0.04, 3.04, 19.51], [1.32, 0.38, 20.21], [1.95, 4.96, 20.21], [1.63, 2.67, 21.14], [0.0, 0.0, 21.14], [-0.26, 1.33, 22.07], [3.54, 4.0, 22.06], [0.58, 4.0, 22.82], [2.73, 1.31, 22.78], [4.62, 2.66, 23.64], [0.27, 5.33, 23.71], [-1.05, 4.94, 24.61], [4.25, 0.41, 24.67], [2.88, 3.15, 25.25], [0.26, 2.25, 25.37], [-2.7, 5.32, 26.15], [1.63, 2.66, 26.19], [1.32, 3.95, 27.23], [2.06, 1.33, 27.01], [0.55, 2.94, 48.56], [3.38, 4.03, 47.68], [-0.95, 2.15, 47.93], [0.78, 4.64, 47.96], [2.02, 2.07, 47.99], [3.54, 1.11, 47.54], [-2.3, 5.19, 46.2], [3.48, 1.38, 45.7], [2.19, 4.35, 45.5], [0.59, 1.6, 45.68], [-0.81, 4.3, 45.62], [0.68, 3.35, 45.11], [3.48, 1.65, 43.87], [0.62, 3.41, 43.31], [1.98, 0.74, 43.31], [3.61, 3.41, 43.31], [4.97, 0.74, 43.31], [-2.24, 5.16, 42.75], [0.58, 3.43, 41.47], [-2.28, 5.18, 40.92], [-0.92, 2.52, 40.92], [0.71, 5.18, 40.92], [2.07, 2.52, 40.92], [3.56, 1.6, 40.36], [-2.33, 5.21, 39.08], [3.52, 1.63, 38.53], [2.16, 4.29, 38.53], [0.52, 1.63, 38.53], [-0.83, 4.3, 38.53], [0.66, 3.38, 37.97], [3.48, 1.65, 36.69], [0.62, 3.41, 36.14], [1.98, 0.74, 36.13], [3.61, 3.41, 36.14], [4.97, 0.74, 36.14], [-2.24, 5.16, 35.58], [0.58, 3.43, 34.3], [-2.28, 5.18, 33.74], [-0.92, 2.52, 33.74], [0.71, 5.18, 33.74], [2.07, 2.52, 33.74], [3.56, 1.6, 33.22], [-2.34, 5.22, 31.93], [3.52, 1.63, 31.39], [2.15, 4.27, 31.41], [0.51, 1.63, 31.32], [-0.85, 4.3, 31.35], [0.64, 3.39, 30.79], [3.5, 1.64, 29.56], [0.9, 3.75, 29.0], [1.97, 0.68, 29.05], [3.62, 3.44, 29.18], [5.03, 0.69, 29.2], [-2.26, 5.12, 28.48]], "relaxed_positions_A": [[4.77, 1.31, 7.45], [-1.49, 4.01, 7.44], [0.27, 5.33, 8.52], [4.63, 2.66, 8.34], [3.27, 2.35, 9.25], [-0.01, 2.98, 9.27], [1.31, 0.36, 10.04], [1.95, 4.98, 10.05], [1.63, 2.67, 10.92], [3.27, 5.33, 10.95], [-0.25, 1.33, 11.87], [3.52, 4.0, 11.87], [0.54, 4.01, 12.56], [2.73, 1.33, 12.56], [-1.36, 2.67, 13.48], [2.99, 0.0, 13.48], [-1.04, 4.96, 14.41], [4.31, 0.38, 14.41], [2.95, 3.04, 15.11], [0.32, 2.29, 15.11], [0.0, 0.0, 16.03], [1.63, 2.67, 16.03], [1.37, 4.01, 16.96], [1.9, 1.32, 16.96], [4.89, 1.32, 17.66], [-1.62, 4.01, 17.66], [0.28, 5.33, 18.58], [-1.36, 2.67, 18.58], [3.31, 2.29, 19.51], [-0.04, 3.04, 19.51], [1.32, 0.38, 20.21], [1.95, 4.96, 20.21], [1.63, 2.67, 21.14], [0.0, 0.0, 21.14], [-0.26, 1.33, 22.06], [3.54, 4.0, 22.05], [0.57, 3.99, 22.79], [2.74, 1.31, 22.75], [4.62, 2.66, 23.67], [0.27, 5.33, 23.68], [-1.05, 4.95, 24.57], [4.26, 0.39, 24.65], [2.9, 3.15, 25.23], [0.25, 2.23, 25.35], [-2.69, 5.31, 26.17], [1.64, 2.64, 26.16], [1.34, 3.92, 27.22], [2.06, 1.3, 26.98], [0.53, 2.96, 48.57], [3.37, 4.05, 47.7], [-0.96, 2.17, 47.94], [0.77, 4.66, 47.97], [2.01, 2.09, 48.0], [3.53, 1.13, 47.55], [-2.31, 5.21, 46.21], [3.47, 1.4, 45.71], [2.17, 4.37, 45.51], [0.57, 1.62, 45.69], [-0.83, 4.32, 45.63], [0.67, 3.37, 45.13], [3.46, 1.67, 43.88], [0.6, 3.43, 43.32], [1.96, 0.76, 43.32], [3.59, 3.43, 43.32], [4.95, 0.76, 43.32], [-2.26, 5.18, 42.76], [0.56, 3.45, 41.49], [-2.3, 5.2, 40.93], [-0.94, 2.54, 40.93], [0.69, 5.2, 40.93], [2.05, 2.54, 40.93], [3.54, 1.62, 40.37], [-2.34, 5.23, 39.09], [3.5, 1.65, 38.54], [2.14, 4.31, 38.54], [0.51, 1.65, 38.54], [-0.85, 4.32, 38.54], [0.64, 3.4, 37.98], [3.46, 1.67, 36.7], [0.6, 3.43, 36.15], [1.96, 0.76, 36.15], [3.59, 3.43, 36.15], [4.95, 0.76, 36.15], [-2.26, 5.18, 35.59], [0.56, 3.45, 34.31], [-2.3, 5.2, 33.76], [-0.94, 2.54, 33.76], [0.69, 5.2, 33.76], [2.05, 2.54, 33.76], [3.54, 1.62, 33.22], [-2.35, 5.24, 31.93], [3.49, 1.65, 31.39], [2.12, 4.3, 31.4], [0.5, 1.65, 31.35], [-0.85, 4.34, 31.35], [0.62, 3.41, 30.78], [3.48, 1.67, 29.56], [0.91, 3.69, 28.97], [1.95, 0.74, 29.02], [3.62, 3.46, 29.17], [5.01, 0.72, 29.2], [-2.27, 5.15, 28.47]], "largest_force_eV_per_A": 0.018}, "notes_on_the_results": {"warnings": ["In r²SCAN's narrower gaps the two crystals' bands overlap, so charge that passes between them may make the offsets too small.", "Alone, the slab of Cu₂O has rearranged, moving an atom of Cu by 1.3 Å. Its bare levels are that slab's, and the work is measured against it."]}, "run_times": ["structure search with the learned potential PET-MAD and D3 (102 atoms): 239 s on 16 vCPUs (AMD EPYC).", "r²SCAN+rVV10 potentials and edges of a bulk crystal in our DFT code, 2 runs (6 to 12 atoms): 6 s each on 16 vCPUs (AMD EPYC, Intel Xeon).", "HSE06 band edges of a bulk crystal in our DFT code, 2 runs (6 to 12 atoms): 9 to 11 s each on 16 vCPUs (AMD EPYC, Intel Xeon).", "r²SCAN+rVV10 relaxation of a slab in our DFT code, 3 runs (48 to 102 atoms): 45 to 877 s each on 16 vCPUs (AMD EPYC, Intel Xeon).", "r²SCAN+rVV10 single point of a slab in our DFT code, 3 runs (48 to 102 atoms): 26 to 205 s each on 16 vCPUs (AMD EPYC, Intel Xeon)."]}